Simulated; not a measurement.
{"formula": "Fr2HgCl2F2", "space_group": "I4/mmm", "property": "orbital make-up of the electronic states", "method": {"name": "r²SCAN+rVV10, with Löwdin's projections of the states", "program": "our DFT code", "known_error": "In our tests on 61 crystals, our DFT code and VASP agreed within 0.05 eV on a centre and 1 point on a share nine times in ten, but another choice of orbitals often changes a share by 10 to 60% of itself, and typically moves a centre by 0.1 eV, or by 0.3 for an early metal's d and 0.7 for a metal's p."}, "notes": ["Our DFT code projects the states on free atoms' orbitals, made orthogonal by Löwdin's method, and our own script averages over energy, so counts and shares are approximate.", "A shell's centre is the mean energy of the middle 80% of its filled states, over all its element's atoms, and its marks are the means around their 10% and 90% points. Its count includes its share of the bonds, so a formally empty shell has one too.", "What a shell has below the lowest energy that is counted, as in the 2s bands of N, O and F, is left out, so its count can be short.", "Energies are from the valence-band top, and states are counted down to −12 eV, or −17 for Hg 5d. A shell may have gaps between its marks, so its centre is a mean and needn't be a level. Weight in a distant band can pull a mark far out, and the centre too.", "The shares of the highest filled and the lowest empty state are means over any states that are degenerate with them. Those within 0.3 eV can differ, since a flatter band nearby can outweigh that state.", "These states are calculated without spin–orbit coupling, which would split Hg 5d.", "The remaining notes are on the crystal's structure and ground state.", "Nearly all the compounds of Fr from which the hull is built are copies of like elements' compounds, so a missing competing phase is likelier than usual.", "The gap of a halide in r²SCAN+rVV10 is typically 25 to 35% too narrow, by our tests."], "caution": "Some of these results are doubtful; see the notes after them.", "values": {"filled_shells": {"Hg 5d": {"electrons_per_atom": 9.9, "centre_eV": -4.8, "lower_mark_eV": -5.6, "upper_mark_eV": -2.6}, "Cl 3p": {"electrons_per_atom": 5.6, "centre_eV": -1.57, "lower_mark_eV": -4.1, "upper_mark_eV": -0.8}, "F 2p": {"electrons_per_atom": 5.8, "centre_eV": -1.79, "lower_mark_eV": -4.1, "upper_mark_eV": -0.9}}, "shares_within_0.3_eV_of_the_valence_band_top_percent": {"Cl 3p": 38, "F 2p": 37, "Hg 5d": 22, "the rest": 3}, "shares_within_0.3_eV_of_the_conduction_band_bottom_percent": {"Cl 3p": 24, "Hg 5d": 2, "F 2p": 1, "the rest": 72}, "shares_of_the_highest_filled_state_percent": {"Cl 3p": 46, "F 2p": 30, "Hg 5d": 22, "the rest": 2}, "shares_of_the_lowest_empty_state_percent": {"Cl 3p": 24, "Hg 5d": 2, "the rest": 73}}, "structure": {"cell": {"a": 4.946, "c": 16.038}, "sites": [["Fr", "4e", 0, 0, 0.3775], ["Hg", "2a", 0, 0, 0], ["Cl", "4e", 0, 0, 0.1546], ["F", "4c", 0, 0.5, 0]], "relaxed_in": "r²SCAN+rVV10", "starting_structure": "a guess, made by putting other elements into another crystal's structure, with its cell estimated from like compounds, by learned potentials and a fit to DFT's volumes"}, "ground_state": {"method": "r²SCAN+rVV10", "program": "our DFT code", "energy_above_hull_meV_per_atom": 0, "magnetic_order": "none"}, "notes_on_the_results": {"notes": ["The rest of the states lies in shells that aren't named, such as most elements' outer s, or in no orbital, as between the atoms. At the conduction-band bottom it is so large that the named shells are a poor description. Most metals' empty p shells aren't projected on, so their neighbours' counts and shares take in part of that weight."]}, "run_times": {"this_property": ["Our DFT code, r²SCAN+rVV10 single point with density of states (7 atoms, 6×6×6 k-mesh, 12×12×12 k-mesh for the density of states): 8 s on 16 vCPUs (AMD EPYC)."]}}